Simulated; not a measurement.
{"formula": "Ti3VTe6", "space_group": "R-3", "property": "magnetic ground state among collinear orders", "method": {"name": "r²SCAN+rVV10", "program": "dft", "known_error": "On metals of V to Ni other than oxides and halides in our tests, it told rightly whether a magnet has a net moment or is an antiferromagnet in 82 of 96, made strong magnets' net moments 14% too large on average, and gave moments to 13 of 22 that have no magnetic order. Its competing phases and elements may have used any of our builds. Put on one zero, their energies agreed within 0.13 meV per atom in nine of ten, but about one magnetic run in fifty ended in another state."}, "notes": ["The moments are spins alone, and a site's is that within a sphere whose radius is about 0.4 of its atom's shortest bond.", "A label such as Ti1 counts that element's sites, in the structure's order.", "The values with spin–orbit coupling rest on a further run, with no atom moved and the spins started along c. All the others leave it out.", "The polarisation is averaged over about 0.1 eV.", "Moments that are too large can reverse the polarisation's sign, as they do in iron.", "In our tests, without rVV10, r²SCAN made most magnetic metals' net moments too large, a few by over half. A weak moment can be several times too large, and even a large one may not be real."], "caution": "Some of these results are doubtful; see the notes after them.", "values": {"magnetic_order": "ferromagnetic", "kind_of_order_is_decided_in_this_method": false, "net_moment_μB_per_formula_unit": 4.91, "magnetisation_T": 0.23, "site_moments_μB": {"Ti1": 0.81, "Ti2": 0.73, "V": 2.35, "Te": -0.08}, "spin_polarisation_at_fermi_level_percent": 39, "with_spin_orbit": {"sizes_of_spin_moments_μB": {"Ti": {"from": 0.69, "to": 0.79}, "V": 2.34}, "net_spin_moment_μB_per_formula_unit": 4.8}, "without_it_on_the_same_k_points": {"sizes_of_spin_moments_μB": {"Ti": {"from": 0.69, "to": 0.79}, "V": 2.34}, "net_spin_moment_μB_per_formula_unit": 4.79}, "list_of_orders": [{"order": "parallel spins", "energy_meV_per_magnetic_atom": 0}, {"order": "spins opposed in 1/4 of the Ti2–V pairs at 3.24 Å, 1/4 of the Ti1–V pairs at 5.06 Å and 1/4 of the Ti2–V pairs at 5.06 Å", "energy_meV_per_magnetic_atom": 4.8}, {"order": "Ti opposed to V (spins opposed in all of the Ti2–V pairs at 3.24 Å, all of the Ti1–V pairs at 5.06 Å and all of the Ti2–V pairs at 5.06 Å) (0.5 μB on Ti)", "energy_meV_per_magnetic_atom": 6.0}]}, "structure": {"cell": {"a": 6.724, "c": 19.465}, "sites": [["Ti", "3a", 0, 0, 0], ["Ti", "6c", 0, 0, 0.3337], ["V", "3b", 0, 0, 0.5], ["Te", "18f", 0.0001, 0.3377, 0.4189]], "relaxed_in": "r²SCAN+rVV10", "starting_structure": "a guess, made by putting other elements into another crystal's structure, and relaxing or resizing it with learned potentials"}, "ground_state": {"method": "r²SCAN+rVV10", "program": "dft", "energy_above_hull_meV_per_atom": 4}, "notes_on_the_results": {"notes": ["By their coarse meshes of k-points, the list's energies can be several meV off.", "The magnetic order is undecided, since the lowest states are too close to rank with confidence. One of them has a net moment of 1.0 μB per formula unit, and the values are for another.", "This is the lowest state found from 13 collinear starts. The list's distances and energies, per Ti or V atom, are from rougher runs with fewer k-points, on the structure relaxed from parallel spins. With the two compared states relaxed and with the full k-points, the best other state, with Ti opposed to V, lies 2.2 meV per Ti or V atom higher. The list leaves out further states, from +7.8 up."]}}